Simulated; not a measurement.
{"series": "Pairs of Na on a site of Ca with a defect on a site of Ca in fluorite-type CaF2, at the charge +1", "what_changes": "the partner", "about": "These values are gathered from the members' own records, and the series may have further members that aren't given here. A pair of members is compared in the methods that have both. The methods disagree on it if two put it in opposite orders, each by more than any stated margin, and it's otherwise too close to tell if one is within that margin. Signs are counted likewise. A percentage is null where the mean size is within the margin. Agreement between methods doesn't show that they're right.", "quantities": [{"quantity": "the relaxation volume with the Fermi level tied to the conduction band's edge, in Å³", "methods_and_checks": ["Plane-wave PAW DFT, from supercells' stresses, with each method on its own lattice. Against measurements, and as a share of their mean size, HSE06 missed the volumes of 12 dopants in Si, Ge, GaAs and diamond by 20% on average, the pressure shifts of 16 levels in Si, Ge, GaAs and InP by 19%, and the traceless dipoles of 6 defects in Si and diamond by 26%, with every clear sign right. Most of those levels' shifts are largely the band's own. No other host was checked, and so no oxide or nitride."], "members": [{"member": "La on a site of Ca", "HSE06": 25.1, "DD-r²SCAN": 23.4, "r²SCAN": 22.8}, {"member": "Na on a site of Ca", "HSE06": 20.8, "DD-r²SCAN": 17.5, "r²SCAN": 16.1}, {"member": "Y on a site of Ca", "HSE06": 14.6, "DD-r²SCAN": 12.8, "r²SCAN": 12.5}], "agreement": {"margin": 0.7, "all methods": {"on_each_member's_sign": {"agree": 3, "disagree": 0}, "on_each_pair's_order": {"agree": 3, "disagree": 0}}, "DD-r²SCAN against HSE06": {"on_each_member's_sign": {"agree": 3, "disagree": 0}, "on_each_pair's_order": {"agree": 3, "disagree": 0}, "mean_difference": -2.27, "mean_absolute_difference_as_percent_of_the_mean_size": 11.2, "mean_absolute_difference_in_changes_between_members_as_percent_of_their_mean_size": 15.2}, "r²SCAN against HSE06": {"on_each_member's_sign": {"agree": 3, "disagree": 0}, "on_each_pair's_order": {"agree": 3, "disagree": 0}, "mean_difference": -3.03, "mean_absolute_difference_as_percent_of_the_mean_size": 15.0, "mean_absolute_difference_in_changes_between_members_as_percent_of_their_mean_size": 24.8}}}]}